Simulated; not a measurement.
{"material": "I4/mcm TiSb₂(101) on F-43m InSb(110)", "family": "metals on semiconductors and insulators", "design": {"substrate": "InSb", "film": "TiSb2", "fit": 1}, "method": "One abrupt interface between two stoichiometric slabs in vacuum, at 0 K, with the film strained to the substrate. Indices are on the axes of each space group's standard setting. Each crystal was relaxed beforehand in r²SCAN+rVV10 in VASP. The learned potential PET-MAD ranked its faces and endings, and with D3 chose the arrangement, and but for magnetic metals and some other magnets set the film's thinning and inner displacements and each slab's far face, which DFT holds as they are. r²SCAN+rVV10 in our DFT code (PAW, 480 eV, dipole correction) relaxed up to 6 Å on each side of the interface, and the same atoms of each slab alone, for up to three pairs of endings. The values are those of the pair with the highest work of separation less the cost of its two cuts, which is the potential's less what the bare slabs gain in DFT. Band edges are those of the unstrained bulk crystals in HSE06, plus any spin–orbit shift from r²SCAN in VASP, lined up by the atoms' potentials in each slab's middle, and followed to the interface along any field there.", "check_against_measurements": {"summary": "The barriers were compared with published measurements on 249 pairs, whatever face was measured and with a pair's two barriers related by its measured gap, and were 0.45 eV off for electrons and 0.53 for holes (root mean square), with the largest misses on wide gaps. Their differences between two substrates under one metal beat predicting none, though for electrons only narrowly without the gaps of over 5 eV, but those between two metals on one substrate didn't: they were 0.44 eV off against 0.38, though 70% of those measured at 0.2 eV or more had the right sign. The works were compared with those of 62 pairs, mostly from liquid drops on ceramics or glass and then raised by 28% (the median by which the solid metals' calculated surface energies exceed their liquids' measured surface tensions), and were 0.76 J/m² too high on average, most of all on nitrides, SiC and diamond, and their differences were worse than predicting none (1.04 against 0.54 J/m²). The dipole is unchecked. Where two metals' barriers were calculated to differ by 0.65 eV or more, the measured difference was typically a third of that, so a ranking of metals is the calculation's, and may not hold in real contacts. The 25 electron barriers that were calculated at 0.6 eV or less, with 1.5 eV or more for holes, were 0.5 eV too low on average. About a fifth of the library was added after this comparison: most of its magnets, ordered alloys and semimetals, every crystal of over 24 atoms, and those with Pr, Nd or a noble gas. Eleven electron barriers with those metals, seven of them Cr's, were then 0.77 eV off, or 0.43 without Cr on BN, which was 2.2 eV too low. Three more were stopped unfinished.", "properties": {"electron barrier": {"bar": "missed, with an error in a change of substrate of 0.63 eV, against a bar of 0.40 and 1.31 for predicting no change", "least_change_taken_as_resolved": "0.65 eV"}, "hole barrier": {"bar": "missed, with an error in a change of substrate of 0.80 eV, against a bar of 0.40 and 1.71 for predicting no change", "least_change_taken_as_resolved": "0.8 eV"}}, "failed": {"a barrier's change between two metals on one substrate": "an error of 0.44 eV, against a bar of 0.40 and 0.38 for predicting no change", "work of separation": "an error in a change of 1.04 J/m², against a bar of 0.45 and 0.54 for predicting no change"}}, "known_limit": "Against measurements of liquid metals on crystals with a gap, this method's works of separation did worse than predicting no change. They are those of ideal, clean faces, and can be many times the measured ones, above all on diamond, SiC and nitrides. Our DFT code often warns that a k-mesh, which is shifted off Γ, lacks the crystal's symmetry. For 107 bulk crystals with that warning, the HSE06 gaps were within 0.1 eV of VASP's. Its effect on the slabs is untested.", "warnings": ["Nothing tests how far the two crystals would react in time, or whether this interface could be grown. Other faces, endings or oxygen contents can give very different values."], "caution": "Some of these results are doubtful; see the notes after them.", "substrate": {"formula": "InSb", "space_group": "F-43m", "lattice_lengths_A": [6.528, 6.528, 6.528], "face": "(110)", "cells_in_the_ending": 1, "outer_planes_before_relaxing": "InSb, InSb at 2.3 Å", "on_the_relaxed_bare_face": "each element's outermost atom lies at a depth of 0.0 Å for Sb and 0.8 Å for In", "hse06_gap_eV": 0.09, "r2scan_rvv10_gap_without_spin_orbit_coupling_eV": 0.09, "spin_orbit_coupling_included": true, "bare_ionisation_energy_eV": 4.59, "bare_electron_affinity_eV": 4.5}, "film": {"formula": "TiSb2", "space_group": "I4/mcm", "lattice_lengths_A": [6.677, 6.677, 5.785], "face": "(101)", "cells_in_the_ending": 1, "outer_planes_before_relaxing": "Sb, Ti at 0.4 Å, Sb at 0.9 Å, Sb at 2.2 Å", "on_the_relaxed_bare_face": "each element's outermost atom lies at a depth of 0.0 Å for Sb and 0.5 Å for Ti", "note": "The lattice lengths are the unstrained crystal's, and the bare levels the strained film's.", "bare_work_function_eV": 4.29}, "fit": "2 cells of TiSb₂(101) on 2 of InSb(110), with [010] along [001], in 60.3 Å² and 76 atoms; the film is strained by +4.5% and −2.2% in the plane and −0.9% along its normal", "values": {"electron_barrier_eV": 0.05, "hole_barrier_eV": 0.04, "work_of_separation_J_per_m2": 0.88, "shortest_distance_across_A": 2.78, "interface_dipole_eV": -0.25}, "standard_errors": {"electron_barrier_eV": 0.2, "hole_barrier_eV": 0.2, "interface_dipole_eV": 0.2}, "definitions": {"electron_barrier_eV": "The substrate's conduction edge less the Fermi level.", "hole_barrier_eV": "The Fermi level less the substrate's valence edge.", "work_of_separation_J_per_m2": "The energy to part the interface into two relaxed slabs, with the film still strained.", "shortest_distance_across_A": "The shortest distance between an atom of the substrate and one of the film.", "interface_dipole_eV": "How far joining raises the film's levels against the substrate's, from where a common vacuum level puts them.", "standard_errors": "Rough allowances for tied endings, a field in a slab, charge in r²SCAN's bands or a semimetal's gap on the k-mesh. They aren't statistical, and leave out the method's own error."}, "search": ["the learned potential PET-MAD, with D3's dispersion, relaxed 32 placings, and has a work of separation of 0.97 J/m² for this one", "InSb ends, before relaxing and in one cell of its face, in InSb, InSb at 2.3 Å", "TiSb₂ ends, before relaxing and in one cell of its face, in Sb, Ti at 0.4 Å, Sb at 0.9 Å, Sb at 2.2 Å"], "other_endings": [], "bonding": "shortest distance across 2.78 Å (Ti–Sb, the film's atom first); contacts within 1.17 times their covalent radii and 0.7 Å of both atoms' shortest: Ti–Sb 3.3 per nm² at 2.78–2.86 Å, Sb–In 5.0 per nm² at 2.88–3.22 Å, Sb–Sb 3.3 per nm² at 2.98–3.00 Å, Ti–In 3.3 per nm² at 2.99–3.34 Å", "structure": {"cell_A": [[0.0, 6.528, 0.0], [-9.231, 0.0, 0.0], [0.0, 0.0, 48.0]], "symbols": "In Sb In Sb In Sb In Sb In Sb In Sb In Sb In Sb In Sb In Sb In Sb In Sb In Sb In Sb In Sb In Sb In Sb In Sb In Sb In Sb Sb Ti Sb Sb Ti Sb Sb Ti Sb Sb Ti Sb Sb Ti Sb Sb Ti Sb Sb Ti Sb Sb Ti Sb Sb Ti Sb Sb Ti Sb Sb Ti Sb Sb Ti Sb", "substrate_atoms": 40, "positions_from_the_learned_potential_A": [[-2.31, 3.73, 7.6], [-4.62, 5.1, 6.79], [-4.61, 6.47, 9.29], [-2.3, 1.58, 9.38], [-2.31, 3.26, 11.66], [-4.62, 4.9, 11.66], [-4.62, 0.0, 13.96], [-2.31, 1.63, 13.96], [-2.31, 3.26, 16.27], [-4.62, 4.9, 16.27], [-4.62, 0.0, 18.58], [-2.31, 1.63, 18.58], [-2.31, 3.26, 20.89], [-4.62, 4.9, 20.89], [-4.62, 0.0, 23.19], [-2.31, 1.63, 23.19], [-2.04, 3.03, 25.66], [-4.39, 4.78, 25.4], [-4.73, 6.12, 27.84], [-3.41, 2.34, 28.24], [-6.93, 3.73, 7.6], [-9.23, 5.1, 6.79], [-9.22, 6.47, 9.29], [-6.92, 1.58, 9.38], [-6.92, 3.26, 11.66], [0.0, 4.9, 11.66], [0.0, 0.0, 13.96], [-6.92, 1.63, 13.96], [-6.92, 3.26, 16.27], [0.0, 4.9, 16.27], [0.0, 0.0, 18.58], [-6.92, 1.63, 18.58], [-6.92, 3.26, 20.89], [0.0, 4.9, 20.89], [0.0, 0.0, 23.19], [-6.92, 1.63, 23.19], [-6.88, 3.42, 25.41], [-9.23, 5.01, 25.58], [-0.45, 0.88, 27.13], [-6.92, 1.54, 27.61], [-6.58, 2.27, 41.21], [-4.51, 4.36, 40.74], [-7.28, 5.52, 40.63], [-9.08, 3.52, 39.3], [-2.64, 4.42, 38.66], [-5.41, 3.41, 38.26], [-6.98, 5.41, 36.95], [-0.56, 4.42, 36.57], [-7.98, 2.14, 36.12], [-4.98, 3.43, 34.79], [-7.79, 4.41, 34.36], [-1.37, 3.43, 33.98], [-7.58, 2.16, 32.62], [-5.75, 4.4, 32.23], [-8.61, 5.39, 31.71], [-0.93, 3.39, 30.32], [-3.69, 4.46, 30.08], [-6.64, 3.9, 29.42], [-1.96, 5.53, 41.21], [-9.12, 1.1, 40.74], [-2.66, 2.25, 40.63], [-4.46, 0.25, 39.3], [-7.26, 1.16, 38.66], [-0.8, 0.15, 38.26], [-2.36, 2.14, 36.95], [-5.17, 1.16, 36.57], [-3.37, 5.4, 36.12], [-0.36, 0.17, 34.79], [-3.16, 1.14, 34.38], [-6.01, 0.15, 33.96], [-2.92, 5.42, 32.64], [-1.14, 1.19, 32.2], [-3.91, 2.19, 31.78], [-5.63, 0.18, 30.68], [-8.32, 1.25, 30.05], [-1.86, 0.17, 29.55]], "relaxed_positions_A": [[-2.31, 3.73, 7.6], [-4.62, 5.1, 6.79], [-4.61, 6.47, 9.29], [-2.3, 1.58, 9.38], [-2.31, 3.26, 11.66], [-4.62, 4.9, 11.66], [-4.62, 0.0, 13.96], [-2.31, 1.63, 13.96], [-2.31, 3.26, 16.27], [-4.62, 4.9, 16.27], [-4.62, 0.0, 18.58], [-2.31, 1.63, 18.58], [-2.31, 3.26, 20.89], [-4.62, 4.9, 20.89], [-4.62, 0.0, 23.19], [-2.31, 1.63, 23.19], [-2.08, 3.03, 25.68], [-4.41, 4.78, 25.4], [-4.77, 6.11, 27.86], [-3.44, 2.37, 28.34], [-6.93, 3.73, 7.6], [-9.23, 5.1, 6.79], [-9.22, 6.47, 9.29], [-6.92, 1.58, 9.38], [-6.92, 3.26, 11.66], [0.0, 4.9, 11.66], [0.0, 0.0, 13.96], [-6.92, 1.63, 13.96], [-6.92, 3.26, 16.27], [0.0, 4.9, 16.27], [0.0, 0.0, 18.58], [-6.92, 1.63, 18.58], [-6.92, 3.26, 20.89], [0.0, 4.9, 20.89], [0.0, 0.0, 23.19], [-6.92, 1.63, 23.19], [-6.89, 3.39, 25.45], [-9.23, 5.01, 25.59], [-0.49, 0.91, 27.1], [-6.95, 1.52, 27.66], [-6.53, 2.25, 41.24], [-4.46, 4.34, 40.77], [-7.23, 5.5, 40.66], [-9.03, 3.5, 39.33], [-2.6, 4.4, 38.69], [-5.37, 3.39, 38.29], [-6.93, 5.38, 36.98], [-0.52, 4.4, 36.6], [-7.94, 2.12, 36.15], [-4.93, 3.41, 34.82], [-7.76, 4.38, 34.4], [-1.33, 3.41, 33.99], [-7.59, 2.15, 32.65], [-5.77, 4.37, 32.26], [-8.57, 5.36, 31.76], [-0.92, 3.37, 30.38], [-3.67, 4.49, 30.12], [-6.54, 3.91, 29.4], [-1.92, 5.51, 41.24], [-9.08, 1.08, 40.77], [-2.62, 2.23, 40.66], [-4.42, 0.23, 39.33], [-7.21, 1.14, 38.69], [-0.75, 0.12, 38.29], [-2.32, 2.12, 36.98], [-5.13, 1.14, 36.6], [-3.33, 5.38, 36.15], [-0.32, 0.15, 34.82], [-3.13, 1.12, 34.41], [-5.97, 0.13, 33.98], [-2.93, 5.4, 32.69], [-1.14, 1.14, 32.26], [-3.89, 2.17, 31.78], [-5.64, 0.19, 30.72], [-8.36, 1.2, 30.13], [-1.8, 0.15, 29.55]], "largest_force_eV_per_A": 0.024}, "notes_on_the_results": {"warnings": ["r²SCAN inverts InSb's bands, at least with spin–orbit coupling, so its shifts are those of its p and s levels at Γ, which were told apart once beforehand. Its edges are less sure for that.", "The Fermi level has reached r²SCAN's own conduction band, whose carriers hold it back, so the barriers are less sure. The edges are read just behind the relaxed atoms.", "The joined cell has rearranged, moving an atom of Sb in InSb by 1.4 Å, and another search could end elsewhere."]}, "run_times": ["structure search with the learned potential PET-MAD and D3 (76 atoms): 125 s on 16 vCPUs (AMD EPYC).", "r²SCAN+rVV10 potentials and edges of a bulk crystal in our DFT code (2 atoms): 5 s on 16 vCPUs (AMD EPYC).", "HSE06 band edges of a bulk crystal in our DFT code (2 atoms): 6 s on 16 vCPUs (AMD EPYC).", "r²SCAN+rVV10 relaxation of a slab in our DFT code, 3 runs (36 to 76 atoms): 59 to 261 s each on 16 vCPUs (Intel Xeon).", "r²SCAN+rVV10 single point of a slab in our DFT code, 3 runs (36 to 76 atoms): 74 to 270 s each on 16 vCPUs (Intel Xeon)."]}